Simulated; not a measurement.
{"formula": "K3AuO3", "space_group": "P2_1/c", "property": "Bader charges", "method": {"name": "r²SCAN, with Bader's analysis of the density", "program": "our DFT code", "known_error": "In our tests on over 100 crystals, our DFT code's and VASP's mean charges of an element differed by 0.01 e in the median, and by about 0.3 e at most, in perchlorates, where our DFT code's match a calculation with all the electrons."}, "notes": ["Sites are numbered by element in the order of the structure's list, and are given only where an element's atoms differ by 0.05 e or more.", "A Bader charge is not an oxidation state: in a salt it's usually smaller, and in an alloy it also counts how the atoms share the space.", "Our own script averages the atoms' charges, and gives any maximum of the density on a bond between two like atoms of a non-metal or metalloid to those atoms.", "The values leave out spin–orbit coupling.", "The remaining notes are on the crystal's structure and ground state.", "In our tests on compounds of Rh, Ir, Pd, Pt or Au with oxygen or a halogen, the gap in r²SCAN was typically 30 to 50% narrower than HSE06's, which may itself be too wide."], "values": {"mean_charges_e": {"K": 0.82, "Au": 0.94, "O": -1.13}, "charges_of_unlike_sites_e": {"O1": -1.16, "O2": -1.18, "O3": -1.05}, "mean_basin_volumes_Å3": {"K": 19.6, "Au": 21.3, "O": 16.1}}, "structure": {"cell": {"a": 6.276, "b": 12.209, "c": 6.722, "beta": 92.48}, "sites": [["K", "4e", 0.0376, 0.2201, 0.4925], ["K", "4e", 0.1728, 0.0176, 0.1619], ["K", "4e", 0.4421, 0.7081, 0.6542], ["Au", "4e", 0.3306, 0.5088, 0.1638], ["O", "4e", 0.1692, 0.1057, 0.8045], ["O", "4e", 0.2037, 0.6297, 0.3219], ["O", "4e", 0.4672, 0.1084, 0.4914]], "relaxed_in": "r²SCAN", "starting_structure": "a guess, made by putting other elements into another crystal's structure, and relaxing or resizing it with learned potentials"}, "ground_state": {"method": "r²SCAN", "program": "our DFT code", "energy_above_hull_meV_per_atom": 0, "magnetic_order": "none"}, "run_times": {"this_property": ["Our DFT code, r²SCAN single point with Bader charges (28 atoms, 72 k-points): 32 s on 16 vCPUs (Intel Xeon)."]}}